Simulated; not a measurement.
{"title": "Electromigration barriers: the Al interstitial in Al3Lu", "crystal": {"formula": "Al3Lu", "structure": "L12", "space group": "Pm-3m (221)", "r²SCAN conventional cell's edges in Å, and its angles": [4.16, 4.16, 4.16, 90.0, 90.0, 90.0]}, "method": "Plane-wave PAW DFT in our DFT code, in a periodic cell of 108 sites, at the perfect crystal's lattice at 0 K, with no spin–orbit coupling or zero-point energy. The learned potential PET-MAD proposed the starting structures, and gives none of the values. Structures and vibrations are r²SCAN's, without spin, with 0.25 eV of Gaussian smearing and k-points about 0.25 Å⁻¹ apart. Energies are single points on an interpolated mesh that is three times as fine, extrapolated from 0.15 eV of smearing to none, each with a search for lower electronic and magnetic states at 0.36 Å⁻¹. PBEsol and RPBE take those structures, scaled to their own volumes of the crystal. The smooth cutoff's middle is 360 eV in r²SCAN and 360 eV in the others. Each energy is corrected to zero pressure, by r²SCAN's stress and bulk modulus.", "lab_check": "This method missed its lab check. The main method differed from the measured values of 12 energies of vacancies' formation and migration by 12% on average; 5 elements' activation energies of self-diffusion by 3% on average; 5 elements' diffusion coefficients at high temperatures by a factor of 6.9 on average (all too low); 7 tracers' activation energies in compounds by 27% on average (5 too high); and 4 tracers' diffusion coefficients in compounds by a factor of 110 on average (all too low). Those are in Al, Co, Cu, Mo, MoSi2, Ni2Si, Ni3Al, NiAl, TiAl and W, and we found no firm value for Ru, Rh or Ir. Only the compounds' tracers were outside our limits. Compounds were taken as exactly stoichiometric, though a slight excess of one element can move their energies by more than these misses.", "our_tests": "In r²SCAN, in five or six crystals of high symmetry, cells of over twice the size moved 24 single defects' formation energies by 2% on average (0.13 eV at most), and 10 vacancies' barriers by 2% (0.08 eV). One of those cells' 9 searches for an interstitial missed its lowest form, by 0.2 eV. Denser k-points moved such energies by under 1% on average, and prefactors by up to threefold. A second search, on another potential, repeated 20 of 20 defects' barriers, and VASP's single points differed on 13 by under 1% on average (0.04 eV at most). A search can still miss a lower form or route. ", "about": "As this defect travels it carries 1 Al atom with it. A migration barrier is the highest saddle of the lowest route found on which the defect advances without end, over the lowest form that has the same atoms, which needn't lie on that route. How much it carries depends on its number too, so the activation energy adds its formation energy, with atoms taken from or given to the bulk. That is an effective energy at 300 °C, with the chemical potentials that the bulk's single defects set at the exact composition. Rates are from classical harmonic transition-state theory, with the forms in equilibrium with each other, and are poor for barriers under about 0.15 eV. All methods use r²SCAN's vibrations of all the free atoms, in which any mode under 1.0 THz counts as that, but for a saddle's unstable one. Diffusion is that of a walk on the listed hops. A hop with no prefactor of its own takes that of r²SCAN's limiting one, and a form with no vibrations of its own takes the entropy of r²SCAN's lowest. The walk's count of parallel paths can be threefold off. The temperatures stand for a working chip, an accelerated test and the hottest step in making its wiring, at zero pressure. The current's force isn't calculated here. Lengths are in Å, volumes in Å³, charges in e and moments in μB. Bader charges are rough, and are left out where the program found their basins unstable.", "search": {"about": "The potential tried the extra atom's hops, alone and in exchange with a neighbour. The defect could have at most two further misplaced atoms or empty sites, within about 5 Å. It sought no saddle over 7 eV. r²SCAN screened the likely hops by single points, and refined the lowest routes by climbing-image elastic bands.", "on the potential": {"forms": 4, "elastic bands": 52}, "in r²SCAN": {"single points": 5, "relaxations": 3, "elastic bands": 1}}, "effective formation energy of its lowest form, eV": {"r²SCAN": 2.02, "PBEsol": 2.12, "RPBE": 1.63, "spread": "0.49 eV, or 25% of their mean size"}, "supercell": [[12.4798, 0.0, 0.0], [0.0, 12.4798, 0.0], [0.0, 0.0, 12.4798]], "perfect crystal, in r²SCAN": {"Al": {"mean Bader charge": -0.38, "mean Bader volume": 18.9}, "Lu": {"mean Bader charge": 1.15, "mean Bader volume": 15.3}}, "forms, with energies over each method's lowest": [{"form": 1, "energy, eV": {"r²SCAN": 0.0, "PBEsol": 0.0, "RPBE": 0.0}, "in r²SCAN": {"parts": [{"part": "Al interstitial", "neighbours": {"Al": "6 at 2.60"}}], "structure": {"elements, in order": "Al82Lu27", "positions": [[-0.0717, 2.1292, 2.0798], [2.0801, 2.1292, -0.0715], [2.0798, 0.5168, 2.08], [-0.0093, 2.0709, 6.2306], [2.08, 2.129, 4.2316], [2.08, 0.0715, 6.2888], [-0.0093, 2.0706, 10.409], [2.0799, 2.0929, 8.3201], [2.0801, 0.0713, 10.351], [-0.0712, 6.1911, 2.0797], [2.0801, 6.1911, -0.0715], [2.0801, 4.16, 2.0794], [-0.0094, 6.2491, 6.2307], [2.08, 6.1913, 4.2311], [2.0798, 4.1602, 6.2526], [-0.0095, 6.2494, 10.4087], [2.0798, 6.2274, 8.3199], [2.0801, 4.1602, 10.3872], [-0.516, 10.3997, 2.08], [2.08, 10.3994, -0.5153], [2.0802, 7.8053, 2.0796], [-0.0718, 10.3998, 6.2887], [2.0799, 10.3999, 4.6758], [2.08, 8.2485, 6.2889], [-0.0713, 10.3999, 10.3509], [2.0804, 10.3994, 8.3205], [2.08, 8.2482, 10.3508], [4.2317, 2.1289, 2.08], [6.2306, 2.0706, -0.0094], [6.2887, 0.0712, 2.0798], [4.1691, 2.0708, 6.2306], [6.2306, 2.0709, 4.1693], [6.2305, 0.0094, 6.2306], [4.1693, 2.0709, 10.409], [6.2478, 2.0881, 8.3199], [6.2306, 0.0095, 10.4089], [4.2314, 6.1912, 2.0799], [6.2309, 6.2491, -0.0096], [6.2526, 4.1601, 2.0801], [4.1692, 6.2492, 6.2305], [6.2305, 6.2491, 4.1693], [6.2478, 4.1601, 6.2477], [4.1694, 6.2489, 10.4088], [6.2482, 6.2317, 8.3198], [6.248, 4.16, 10.3915], [4.6749, 10.3995, 2.0795], [6.2885, 10.3998, -0.0718], [6.2886, 8.2483, 2.0798], [4.2313, 10.3997, 6.2889], [6.2888, 10.3996, 4.231], [6.2307, 8.3105, 6.2305], [4.2314, 10.3998, 10.3508], [6.2524, 10.3999, 8.3199], [6.2308, 8.3103, 10.4088], [8.3198, 2.0927, 2.0799], [10.409, 2.0708, -0.0094], [10.3507, 0.0714, 2.0798], [8.3197, 2.088, 6.2477], [10.4089, 2.071, 4.1691], [10.4089, 0.0093, 6.2306], [8.3197, 2.0879, 10.3917], [10.392, 2.0877, 8.3198], [10.4092, 0.0095, 10.4088], [8.3198, 6.2272, 2.0797], [10.4088, 6.2493, -0.0095], [10.387, 4.1603, 2.0799], [8.3198, 6.2319, 6.2479], [10.4092, 6.249, 4.1691], [10.392, 4.16, 6.2476], [8.3198, 6.2319, 10.3916], [10.3917, 6.2321, 8.3199], [10.3916, 4.1602, 10.3917], [8.3201, 10.3997, 2.08], [10.3509, 10.3998, -0.0716], [10.3509, 8.2484, 2.0798], [8.3194, 10.3998, 6.2524], [10.3506, 10.3997, 4.2311], [10.4088, 8.3106, 6.2306], [8.3199, 10.3999, 10.3869], [10.3869, 10.4, 8.3197], [10.4089, 8.3106, 10.4089], [2.0791, -2.0783, 2.0805], [0.0379, -0.038, 4.1217], [-0.0173, 0.0174, 8.3197], [-0.0178, 4.1603, -0.0179], [-0.0173, 4.1602, 4.1773], [0.0019, 4.16, 8.3199], [0.0375, 8.3576, 0.0376], [0.0379, 8.3578, 4.1221], [-0.0178, 8.3024, 8.3197], [4.122, -0.0377, 0.0379], [4.1219, -0.0379, 4.122], [4.1774, 0.0178, 8.3199], [4.1778, 4.1602, -0.0177], [4.1774, 4.1601, 4.1774], [4.1577, 4.1601, 8.3197], [4.1229, 8.3569, 0.037], [4.1222, 8.3576, 4.1223], [4.1778, 8.302, 8.3198], [8.3198, 0.0175, -0.0178], [8.3196, 0.0176, 4.1773], [8.3197, -0.0019, 8.3197], [8.3197, 4.1599, 0.002], [8.3198, 4.1601, 4.1578], [8.3202, 4.1596, 8.3196], [8.3196, 8.3024, -0.0177], [8.3197, 8.302, 4.1774], [8.3197, 8.3222, 8.3197], [0.0381, -0.0379, 0.0382]]}}}], "hops, with energies likewise": [{"hop": 1, "from form": 1, "to form": 1, "moves": ["Al goes 1.56 Å along about ⟨100⟩, from off the sites to Al's site", "Al goes 1.56 Å along about ⟨100⟩, from Al's site to off the sites"], "saddle, eV": {"r²SCAN": 0.13, "PBEsol": 0.08, "RPBE": 0.11}, "r²SCAN Vineyard prefactor from form 1, THz": 0.8}], "directions": {"in any direction": {"the hops in one period of r²SCAN's route, each in some orientation and sense": [1], "limiting hop": {"r²SCAN": 1, "PBEsol": 1, "RPBE": 1}, "migration barrier, eV": {"r²SCAN": 0.13, "PBEsol": 0.08, "RPBE": 0.11, "spread": "0.05 eV, or 48% of their mean size"}, "activation energy, with its formation, eV": {"r²SCAN": 2.15, "PBEsol": 2.2, "RPBE": 1.74, "spread": "0.46 eV, or 23% of their mean size"}, "r²SCAN migration volume": 0.0, "rates": {"r²SCAN unstable mode, i THz": 1.2, "r²SCAN Vineyard prefactor from form 1, in the fixed cell, THz": 0.8, "prefactor with thermal expansion, as used, THz": 0.8, "log10 of the passages over one such saddle each way, per second, over the number of defects in the lowest form": {"100 °C": {"r²SCAN": 10.1, "PBEsol": 10.8, "RPBE": 10.5, "spread": 0.7}, "300 °C": {"r²SCAN": 10.7, "PBEsol": 11.2, "RPBE": 11.0, "spread": 0.5}, "400 °C": {"r²SCAN": 10.9, "PBEsol": 11.3, "RPBE": 11.1, "spread": 0.4}}}, "log10 of the defect's own diffusion coefficient at 300 °C, in cm²/s": {"r²SCAN": -4.0, "PBEsol": -3.6, "RPBE": -3.8}, "limiting saddle, in r²SCAN": {"moving atoms": [{"element": "Al", "off the straight line": 0.0, "neighbours": {"Al": "1 at 2.48, 4 at 2.57, 1 at 2.93", "Lu": "4 at 3.07"}}, {"element": "Al", "off the straight line": 0.0, "neighbours": {"Al": "1 at 2.48, 4 at 2.57, 1 at 2.92", "Lu": "4 at 3.07"}}], "structure": {"elements, in order": "Al82Lu27", "positions": [[-0.0652, 2.1128, 2.0799], [2.0862, 2.0917, -0.031], [1.9903, 0.3181, 2.0799], [-0.0025, 2.0871, 6.2468], [2.0862, 2.0918, 4.1908], [2.0862, 0.031, 6.2515], [-0.0025, 2.0871, 10.3927], [2.0824, 2.0867, 8.3197], [2.0862, 0.0311, 10.388], [-0.0652, 6.2072, 2.0799], [2.0862, 6.2282, -0.0311], [2.0727, 4.16, 2.0799], [-0.0025, 6.2329, 6.2469], [2.0862, 6.2282, 4.1908], [2.0824, 4.16, 6.2465], [-0.0025, 6.2329, 10.3927], [2.0824, 6.2333, 8.3198], [2.0824, 4.16, 10.3931], [-0.004, 10.3999, 2.0799], [1.9903, 10.3999, -0.3181], [1.9903, 8.0019, 2.0799], [-0.0652, 10.3999, 6.2726], [1.9903, 10.3999, 4.4778], [2.0862, 8.2889, 6.2515], [-0.0652, 10.3999, 10.367], [2.0728, 10.3999, 8.3198], [2.0862, 8.289, 10.388], [4.1598, 2.1221, 2.0799], [6.2336, 2.0918, -0.0311], [6.3294, 0.3184, 2.0799], [4.1599, 2.0567, 6.2165], [6.2336, 2.0918, 4.1909], [6.2336, 0.0311, 6.2515], [4.1599, 2.0567, 10.4231], [6.2374, 2.0867, 8.3197], [6.2336, 0.0311, 10.388], [4.1598, 6.1979, 2.0799], [6.2336, 6.2282, -0.0311], [6.247, 4.16, 2.0799], [4.1599, 6.2633, 6.2164], [6.2336, 6.2282, 4.1909], [6.2374, 4.16, 6.2465], [4.1599, 6.2633, 10.423], [6.2374, 6.2333, 8.3197], [6.2374, 4.16, 10.393], [5.3992, 10.3998, 2.0798], [6.3293, 10.3999, -0.3185], [6.3294, 8.0015, 2.0799], [4.1598, 10.3999, 6.2818], [6.3293, 10.3999, 4.4782], [6.2336, 8.2889, 6.2515], [4.1598, 10.3999, 10.3577], [6.247, 10.3999, 8.3198], [6.2336, 8.2889, 10.388], [8.385, 2.1128, 2.0799], [10.3998, 2.087, -0.0198], [10.3998, 0.001, 2.0799], [8.3223, 2.0871, 6.2468], [10.3998, 2.087, 4.1795], [10.3998, 0.0197, 6.2468], [8.3223, 2.0871, 10.3927], [10.3998, 2.0926, 8.3198], [10.3997, 0.0198, 10.3927], [8.385, 6.2072, 2.0799], [10.3998, 6.233, -0.0198], [10.3998, 4.16, 2.0799], [8.3223, 6.2329, 6.2468], [10.3997, 6.233, 4.1795], [10.3998, 4.16, 6.2524], [8.3223, 6.2329, 10.3927], [10.3998, 6.2274, 8.3198], [10.3998, 4.16, 10.3871], [8.3241, 10.3999, 2.0799], [10.3998, 10.3999, -0.001], [10.3998, 8.319, 2.0799], [8.385, 10.3999, 6.2726], [10.3998, 10.3999, 4.1608], [10.3997, 8.3002, 6.2468], [8.385, 10.3999, 10.3669], [10.3998, 10.3999, 8.3197], [10.3998, 8.3002, 10.3927], [2.9214, -2.0799, 2.0798], [-0.0215, 0.0174, 4.1772], [-0.0035, 0.0094, 8.3198], [-0.0035, 4.16, -0.0094], [-0.0035, 4.16, 4.1692], [0.0189, 4.16, 8.3198], [-0.0215, 8.3026, -0.0174], [-0.0215, 8.3026, 4.1772], [-0.0035, 8.3106, 8.3198], [4.1599, -0.0911, 0.0911], [4.1599, -0.0911, 4.0686], [4.1599, 0.0113, 8.3198], [4.1599, 4.16, -0.0114], [4.1599, 4.16, 4.1711], [4.1599, 4.16, 8.3197], [4.1599, 8.4111, 0.0911], [4.1599, 8.4111, 4.0686], [4.1599, 8.3087, 8.3197], [8.3413, 0.0174, -0.0174], [8.3413, 0.0173, 4.1771], [8.3233, 0.0094, 8.3198], [8.3233, 4.16, -0.0094], [8.3233, 4.16, 4.1692], [8.3009, 4.16, 8.3198], [8.3413, 8.3026, -0.0174], [8.3413, 8.3026, 4.1771], [8.3233, 8.3106, 8.3197], [-0.0215, 0.0174, -0.0174]]}}}}, "for reference, copper's vacancy, calculated alike": {"migration barrier, eV": {"r²SCAN": 0.81, "PBEsol": 0.82, "RPBE": 0.69}, "activation energy, with its formation, eV": {"r²SCAN": 1.96, "PBEsol": 2.07, "RPBE": 1.68}}, "run_times": ["r²SCAN relaxation of the crystal, and its stresses in each functional, in our DFT code (4 atoms): 30 s on 16 vCPUs (AMD EPYC).", "r²SCAN relaxation in our DFT code (108 atoms): 10 s on 16 vCPUs (AMD EPYC).", "r²SCAN single point, with a search for lower electronic states, in our DFT code (108 atoms): 158 s on 16 vCPUs (AMD EPYC).", "PBEsol single point, with a search for lower electronic states, in our DFT code, 3 runs (108 to 109 atoms): 10 to 11 s each on one H200.", "RPBE single point, with a search for lower electronic states, in our DFT code, 3 runs (108 to 109 atoms): 10 to 14 s each on one H200.", "r²SCAN vibrations in our DFT code, 4 runs (108 to 109 atoms): 9 to 49 s each on one H200.", "search for forms and paths on a learned potential (109 atoms): 461 s on 16 vCPUs (AMD EPYC).", "r²SCAN single points on proposed structures in our DFT code (109 atoms): 11 s on one H200.", "r²SCAN relaxation in our DFT code, 3 runs (109 atoms): 8 to 9 s each on one H200.", "r²SCAN climbing-image elastic band in our DFT code (109 atoms): 18 s on one H200.", "r²SCAN single point, with a search for lower electronic states, in our DFT code, 2 runs (109 atoms): 12 to 13 s each on one H200."]}